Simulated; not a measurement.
{"material": "Pnnm In₄Se₃(100) on R-3m GeSb₂Te₄(0001)", "family": "junctions of semiconductors and insulators", "design": {"substrate": "GeSb2Te4", "film": "In4Se3", "fit": 1}, "method": "One abrupt interface between two stoichiometric slabs in vacuum, at 0 K, with the film strained to the substrate. Indices are on the axes of each space group's standard setting. Each crystal was relaxed beforehand in r²SCAN+rVV10 in VASP. The learned potential PET-MAD ranked its faces and endings, and with D3 chose the arrangement, and but for magnetic metals and some other magnets set the film's thinning and inner displacements and each slab's far face, which DFT holds as they are. r²SCAN+rVV10 in our DFT code (PAW, 480 eV, dipole correction) relaxed up to 6 Å on each side of the interface, and the same atoms of each slab alone, for up to three pairs of endings. The values are those of the pair with the highest work of separation less the cost of its two cuts, which is the potential's less what the bare slabs gain in DFT. Band edges are those of the unstrained bulk crystals in HSE06, plus any spin–orbit shift, lined up by the atoms' potentials in each slab's middle, and followed to the interface along any field there. The spin–orbit shifts of GeSb₂Te₄ are HSE06's own, on that build. They're how far the whole zone's edges move, against the mean potential, when the coupling is turned on. The spin–orbit shifts of In₄Se₃ are from r²SCAN in VASP.", "check_against_measurements": {"summary": "The valence offsets were compared with published measurements on 103 pairs, whatever face was measured, and the conduction offsets on 40, many of them derived from measured gaps. They were 0.91 and 0.93 eV off (root mean square). Half of the valence offsets were within 0.38 eV, but 19 missed by over 1 eV, and the worst by 3.9 eV. Sorted afterwards, those with a face that is said to be made neutral by a partly filled plane, or with a warning of a field, did no better than predicting no change, and those with a gap of over 6 eV were about 1.2 eV off. The work and the dipole are unchecked. About a fifth of the library was added after this comparison: most of its magnets, ordered alloys and semimetals, every crystal of over 24 atoms, and those with Pr, Nd or a noble gas.", "properties": {"valence offset": {"bar": "missed, with a mean error in a change of 0.92 eV, against a bar of 0.35 and 1.76 for predicting no change", "least_change_taken_as_resolved": "0.95 eV"}, "conduction offset": {"bar": "missed, with a mean error in a change of 0.70 eV, against a bar of 0.35 and 1.42 for predicting no change", "least_change_taken_as_resolved": "0.95 eV"}}}, "known_limit": "Our DFT code often warns that a k-mesh, which is shifted off Γ, lacks the crystal's symmetry. For 107 bulk crystals with that warning, the HSE06 gaps were within 0.1 eV of VASP's. Its effect on the slabs is untested.", "warnings": ["GeSb₂Te₄ is a small ordered cell, which stands for a crystal whose mixed atoms are usually disordered. Its gap and band edges may differ from a random one's by a few tenths of an eV.", "Only those faces of In₄Se₃ that have small cells were tried, so it may have one of lower energy.", "Nothing tests how far the two crystals would react in time, or whether this interface could be grown. Other faces, endings or oxygen contents can give very different values."], "caution": "Some of these results are doubtful; see the notes after them.", "substrate": {"formula": "GeSb2Te4", "space_group": "R-3m", "lattice_lengths_A": [4.26, 4.26, 41.25], "face": "(0001)", "cells_in_the_ending": 1, "outer_planes_before_relaxing": "Te, Sb at 1.7 Å", "on_the_relaxed_bare_face": "each element's outermost atom lies at a depth of 0.0 Å for Te, 1.7 Å for Sb and 5.4 Å for Ge", "hse06_gap_eV": 0.12, "r2scan_rvv10_gap_without_spin_orbit_coupling_eV": 0.31, "spin_orbit_coupling_included": true, "bare_ionisation_energy_eV": 4.6, "bare_electron_affinity_eV": 4.48}, "film": {"formula": "In4Se3", "space_group": "Pnnm", "lattice_lengths_A": [12.372, 15.444, 4.085], "face": "(100)", "cells_in_the_ending": 1, "outer_planes_before_relaxing": "In, In at 1.0 Å, In₂Se₃ at 1.5 Å", "on_the_relaxed_bare_face": "each element's outermost atom lies at a depth of 0.0 Å for In and 1.8 Å for Se", "note": "The lattice lengths are the unstrained crystal's, and the bare levels the strained film's.", "hse06_gap_eV": 0.62, "r2scan_rvv10_gap_without_spin_orbit_coupling_eV": 0.45, "spin_orbit_coupling_included": true, "bare_ionisation_energy_eV": null, "bare_electron_affinity_eV": null}, "fit": "1 cell of In₄Se₃(100) on 4 of GeSb₂Te₄(0001), with [001] along [1-210], in 62.9 Å² and 112 atoms; the film is strained by +4.3% and −4.5% in the plane and +0.6% along its normal", "values": {"valence_offset_eV": 0.11, "conduction_offset_eV": 0.6, "work_of_separation_J_per_m2": 0.43, "shortest_distance_across_A": 2.91, "interface_dipole_eV": null, "alignment": "between types I and II, as the two valence edges are nearly level"}, "standard_errors": {}, "definitions": {"valence_offset_eV": "The film's valence edge less the substrate's.", "conduction_offset_eV": "The film's conduction edge less the substrate's.", "work_of_separation_J_per_m2": "The energy to part the interface into two relaxed slabs, with the film still strained.", "shortest_distance_across_A": "The shortest distance between an atom of the substrate and one of the film.", "interface_dipole_eV": "How far joining raises the film's levels against the substrate's, from where a common vacuum level puts them."}, "search": ["the learned potential PET-MAD, with D3's dispersion, relaxed 48 placings of 3 pairs of endings, and has a work of separation of 0.49 J/m² for this one", "GeSb₂Te₄ ends, before relaxing and in one cell of its face, in Te, Sb at 1.7 Å", "In₄Se₃ ends, before relaxing and in one cell of its face, in In, In at 1.0 Å, In₂Se₃ at 1.5 Å"], "other_endings": null, "bonding": "shortest distance across 2.91 Å (In–Te, the film's atom first); contacts within 1.17 times their covalent radii and 0.7 Å of both atoms' shortest: In–Te 1.6 per nm² at 2.91 Å", "structure": {"cell_A": [[4.26, 0.0, 0.0], [0.0, 14.756, 0.0], [0.0, 0.0, 64.8]], "symbols": "Te Sb Te Ge Te Sb Te Te Sb Te Ge Te Sb Te Te Sb Te Ge Te Sb Te Te Sb Te Ge Te Sb Te Te Sb Te Ge Te Sb Te Te Sb Te Ge Te Sb Te Te Sb Te Ge Te Sb Te Te Sb Te Ge Te Sb Te In In Se In Se Se In In Se Se In Se In In In In Se In Se Se In In Se Se In Se In In In In Se In Se Se In In Se Se In Se In In In In Se In Se Se In In Se Se In Se In In", "substrate_atoms": 56, "positions_from_the_learned_potential_A": [[0.0, 2.46, 6.8], [2.14, 1.23, 8.49], [0.0, 0.0, 10.5], [-0.0, 2.46, 12.16], [2.13, 1.23, 13.85], [2.13, 3.69, 15.86], [-0.0, 2.46, 17.56], [2.13, 1.23, 20.51], [0.0, 0.0, 22.21], [0.0, 2.46, 24.22], [2.13, 1.23, 25.91], [2.13, 3.72, 27.59], [4.26, 2.51, 29.55], [2.13, 1.25, 31.28], [2.13, 6.15, 6.8], [0.01, 4.92, 8.49], [2.13, 3.69, 10.5], [2.13, 6.15, 12.16], [4.26, 4.92, 13.85], [4.26, 7.38, 15.86], [2.13, 6.15, 17.56], [4.26, 4.92, 20.51], [2.13, 3.69, 22.21], [2.13, 6.15, 24.22], [4.26, 4.92, 25.91], [4.26, 7.37, 27.59], [2.12, 6.17, 29.57], [4.26, 4.94, 31.28], [0.0, 9.84, 6.8], [2.14, 8.61, 8.49], [0.0, 7.38, 10.5], [-0.0, 9.84, 12.16], [2.13, 8.61, 13.85], [2.13, 11.07, 15.86], [-0.0, 9.84, 17.56], [2.13, 8.61, 20.51], [0.0, 7.38, 22.21], [0.0, 9.84, 24.22], [2.13, 8.61, 25.91], [2.13, 11.05, 27.63], [4.25, 9.76, 29.69], [2.12, 8.59, 31.42], [2.13, 13.53, 6.8], [0.01, 12.3, 8.49], [2.13, 11.07, 10.5], [2.13, 13.53, 12.16], [4.26, 12.3, 13.85], [4.26, 14.76, 15.86], [2.13, 13.53, 17.56], [4.26, 12.3, 20.51], [2.13, 11.07, 22.21], [2.13, 13.53, 24.22], [4.26, 12.3, 25.91], [4.26, 0.01, 27.57], [2.13, 13.36, 29.48], [4.26, 12.29, 31.26], [2.28, 8.71, 58.0], [2.07, 12.0, 56.62], [0.07, 9.71, 56.18], [2.4, 6.17, 56.28], [3.92, 0.42, 56.03], [0.41, 4.29, 56.04], [1.76, 2.01, 55.48], [0.06, 8.92, 53.68], [2.01, 12.2, 53.7], [2.19, 7.2, 53.62], [4.11, 13.79, 53.62], [2.14, 2.62, 52.97], [0.17, 4.97, 53.03], [0.01, 1.19, 51.91], [0.02, 10.38, 51.26], [0.02, 6.79, 50.28], [2.15, 9.14, 49.9], [0.02, 12.72, 49.8], [2.15, 4.36, 49.68], [2.15, 14.31, 49.63], [0.02, 2.65, 49.54], [2.15, 10.03, 47.41], [0.01, 6.93, 47.33], [0.02, 11.74, 47.27], [2.14, 5.34, 47.16], [0.02, 1.76, 47.05], [2.15, 14.16, 46.67], [2.15, 3.01, 45.69], [2.14, 8.57, 45.03], [2.14, 12.16, 44.04], [0.01, 9.82, 43.67], [2.14, 6.24, 43.57], [0.01, 14.59, 43.46], [0.01, 4.64, 43.41], [2.14, 1.55, 43.31], [0.01, 8.92, 41.19], [2.14, 12.03, 41.09], [2.14, 7.21, 41.05], [0.01, 13.62, 40.93], [2.14, 2.44, 40.83], [0.01, 4.79, 40.46], [0.01, 1.19, 39.46], [0.02, 10.38, 38.81], [0.02, 6.86, 37.77], [2.15, 9.07, 37.6], [0.01, 12.68, 37.29], [2.13, 4.42, 37.22], [2.14, 14.28, 37.17], [4.26, 2.72, 37.13], [2.15, 9.67, 34.81], [0.01, 7.11, 34.76], [0.01, 11.66, 34.82], [2.13, 5.52, 34.72], [0.0, 1.7, 34.69], [2.15, 13.71, 34.2], [2.13, 2.99, 33.58]], "relaxed_positions_A": [[0.0, 2.46, 6.8], [2.14, 1.23, 8.49], [0.0, 0.0, 10.5], [0.0, 2.46, 12.16], [2.13, 1.23, 13.85], [2.13, 3.69, 15.86], [0.0, 2.46, 17.56], [2.13, 1.23, 20.51], [0.0, 0.0, 22.21], [0.0, 2.46, 24.22], [2.13, 1.23, 25.91], [2.13, 3.7, 27.58], [4.26, 2.54, 29.58], [2.13, 1.26, 31.29], [2.13, 6.15, 6.8], [0.01, 4.92, 8.49], [2.13, 3.69, 10.5], [2.13, 6.15, 12.16], [4.26, 4.92, 13.85], [4.26, 7.38, 15.86], [2.13, 6.15, 17.56], [4.26, 4.92, 20.51], [2.13, 3.69, 22.21], [2.13, 6.15, 24.22], [4.26, 4.92, 25.91], [4.26, 7.39, 27.58], [2.13, 6.21, 29.59], [4.26, 4.95, 31.27], [0.0, 9.84, 6.8], [2.14, 8.61, 8.49], [0.0, 7.38, 10.5], [0.0, 9.84, 12.16], [2.13, 8.61, 13.85], [2.13, 11.07, 15.86], [0.0, 9.84, 17.56], [2.13, 8.61, 20.51], [0.0, 7.38, 22.21], [0.0, 9.84, 24.22], [2.13, 8.61, 25.91], [2.13, 11.04, 27.66], [4.26, 9.77, 29.76], [2.13, 8.59, 31.53], [2.13, 13.53, 6.8], [0.01, 12.3, 8.49], [2.13, 11.07, 10.5], [2.13, 13.53, 12.16], [4.26, 12.3, 13.85], [4.26, 14.76, 15.86], [2.13, 13.53, 17.56], [4.26, 12.3, 20.51], [2.13, 11.07, 22.21], [2.13, 13.53, 24.22], [4.26, 12.3, 25.91], [4.26, -0.02, 27.55], [2.13, 13.38, 29.46], [4.26, 12.29, 31.27], [2.27, 8.63, 58.01], [2.06, 11.92, 56.62], [0.06, 9.63, 56.18], [2.39, 6.09, 56.29], [3.92, 0.34, 56.03], [0.4, 4.22, 56.04], [1.75, 1.94, 55.48], [0.05, 8.84, 53.68], [2.0, 12.12, 53.7], [2.18, 7.12, 53.63], [4.1, 13.72, 53.63], [2.13, 2.54, 52.98], [0.16, 4.89, 53.04], [0.0, 1.11, 51.92], [0.01, 10.3, 51.27], [0.01, 6.71, 50.28], [2.14, 9.06, 49.9], [0.01, 12.64, 49.8], [2.14, 4.28, 49.69], [2.14, 14.23, 49.63], [0.01, 2.57, 49.55], [2.14, 9.95, 47.41], [0.01, 6.85, 47.33], [0.01, 11.67, 47.27], [2.14, 5.26, 47.16], [0.01, 1.68, 47.06], [2.14, 14.08, 46.68], [2.14, 2.93, 45.69], [2.13, 8.5, 45.04], [2.13, 12.08, 44.04], [0.0, 9.74, 43.68], [2.13, 6.16, 43.58], [0.0, 14.51, 43.46], [0.0, 4.56, 43.42], [2.13, 1.47, 43.32], [0.0, 8.84, 41.19], [2.14, 11.95, 41.1], [2.14, 7.13, 41.05], [0.01, 13.54, 40.94], [2.13, 2.36, 40.83], [0.01, 4.71, 40.47], [0.0, 1.11, 39.47], [0.01, 10.3, 38.82], [0.01, 6.9, 37.83], [2.14, 9.11, 37.48], [0.01, 12.66, 37.37], [2.14, 4.42, 37.24], [2.14, 14.28, 37.16], [4.27, 2.71, 37.19], [2.14, 9.74, 34.74], [0.01, 7.07, 34.68], [0.01, 11.71, 34.86], [2.14, 5.52, 34.75], [0.01, 1.67, 34.73], [2.14, 13.76, 34.25], [2.14, 2.97, 33.65]], "largest_force_eV_per_A": 0.035}, "notes_on_the_results": {"warnings": ["Spin–orbit coupling may close or invert GeSb₂Te₄'s gap, so its edges may be out by a few tenths of an eV.", "The comparison with measurements had no search of the whole zone, and took every spin–orbit shift from r²SCAN, so it doesn't test how the edges of GeSb₂Te₄ are found here."], "why_null": "Values of bare_ionisation_energy_eV, bare_electron_affinity_eV, interface_dipole_eV and other_endings that aren't known to be sound are left out."}, "run_times": ["structure search with the learned potential PET-MAD and D3 (112 atoms): 430 s on 16 vCPUs (AMD EPYC).", "r²SCAN+rVV10 potentials and edges of a bulk crystal in our DFT code, 2 runs (7 to 28 atoms): 11 to 18 s each on 16 vCPUs (AMD EPYC, Intel Xeon).", "HSE06 band edges of a bulk crystal in our DFT code (7 atoms): 31 s on 16 vCPUs (AMD EPYC).", "HSE06 band edges of a bulk crystal in our DFT code (28 atoms): 13 s on 60 vCPUs (AMD EPYC).", "r²SCAN+rVV10 relaxation of a slab in our DFT code, 7 runs (56 to 112 atoms): 78 to 570 s each on 16 vCPUs (AMD EPYC, Intel Xeon).", "r²SCAN+rVV10 single point of a slab in our DFT code, 7 runs (56 to 112 atoms): 48 to 423 s each on 16 vCPUs (AMD EPYC, Intel Xeon).", "HSE06 band edges of GeSb₂Te₄, at listed points and over the zone, in our DFT code (7 atoms): 35 s on 16 vCPUs (Intel Xeon).", "HSE06 band edges of GeSb₂Te₄ over the zone, without and with spin–orbit coupling, each started from r²SCAN, in our DFT code (7 atoms): 131 s on 16 vCPUs (Intel Xeon).", "HSE06 band edges of In₄Se₃, at listed points and over the zone, in our DFT code (28 atoms): 45 s on 16 vCPUs (Intel Xeon)."]}